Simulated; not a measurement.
{"formula": "Ag9GaS6", "space_group": "P1", "property": "surface energy and band edges", "of": {"face": "(1 1 0)", "terminations": ["S, with Ag at 0.15 Å and Ag at 0.36 Å beneath it as cut", "Ag, with 3 S at 0.97 Å beneath it as cut"]}, "method": {"name": "r²SCAN on a slab", "program": "dft"}, "notes": ["The cut breaks 9.8 Ag–S (2.53 to 2.75 Å) bonds per nm², besides 13.7 Ag–Ag (2.95 to 3.28 Å) and 3.9 Ag–S (3.05 to 3.19 Å) contacts, for the two new faces together.", "The slab's two sides differ, so its energy and stress are their means, and any pair of numbers is in the order of the terminations.", "The slab is bare and stoichiometric. A learned potential (PET-OMat) chose its cut.", "The remaining notes are on the crystal's structure and ground state.", "r²SCAN puts Cu's and Ag's filled d levels too high, so such a compound's gap is typically 0.6 to 1.1 eV too narrow, and can close."], "caution": "Some of these results are doubtful; see the notes after them.", "values": {"mean_surface_energy_J_per_m2": null, "ionisation_energy_eV": null, "electron_affinity_eV": null}, "structure": {"cell": {"a": 7.569, "b": 7.614, "c": 7.651, "alpha": 89.96, "beta": 60.43, "gamma": 60.32}, "sites": [["Ag", "1a", 0, 0, 0], ["Ag", "1a", 0.0283, 0.1967, 0.6112], ["Ag", "1a", 0.2842, 0.7417, 0.5503], ["Ag", "1a", 0.3285, 0.9634, 0.1316], ["Ag", "1a", 0.4809, 0.5061, 0.0033], ["Ag", "1a", 0.5205, 0.9855, 0.5415], ["Ag", "1a", 0.6091, 0.344, 0.5738], ["Ag", "1a", 0.6783, 0.0521, 0.8531], ["Ag", "1a", 0.9305, 0.6208, 0.5372], ["Ga", "1a", 0.9487, 0.5071, 0.0472], ["S", "1a", 0.1801, 0.3894, 0.6857], ["S", "1a", 0.2066, 0.3651, 0.154], ["S", "1a", 0.4657, 0.7339, 0.7658], ["S", "1a", 0.6931, 0.3978, 0.1918], ["S", "1a", 0.7125, 0.8688, 0.1458], ["S", "1a", 0.9751, 0.9537, 0.4579]], "relaxed_in": "r²SCAN", "starting_structure": "a guess, made by putting other elements into another crystal's structure, and relaxing or resizing it with learned potentials", "slab": {"atoms": 48, "thickness_A": 18.6, "surface_cell": {"a": 7.63, "b": 7.65, "gamma": 119.3}}}, "ground_state": {"method": "r²SCAN", "program": "dft", "energy_above_hull_meV_per_atom": 0, "magnetic_order": "none"}, "notes_on_the_results": {"notes": ["As cut, the slab seems to have an electric field inside, from a polar cut or from charge that passes between its sides, and it wasn't relaxed. Another termination of this face needn't have one. Such a field tilts a slab's levels, and makes its energy depend on its thickness. So its figures are unreliable, and none is given as a value."], "on_the_method": {"known_error": "None applies, since it gives no value."}}, "run_times": {"this_property": ["The learned potential PET-OMat, first guess at the structure, which DFT may not use (16 atoms): 9 s on 4 vCPUs (AMD EPYC).", "The learned potential PET-OMat, screening and relaxations of candidate slabs, 6 runs (at most 128 atoms): from 2.2 min (1 face) to 7.0 min (12 faces) on 16 vCPUs, summing to 23 min.", "r²SCAN single point, 39 runs: from 10 s (16 atoms, 96 k-points) to 11 min (96 atoms, 40 k-points, cell with vacuum) on 16 vCPUs, summing to 1.8 h.", "r²SCAN relaxation in a fixed cell (64 atoms, 6 k-points, cell with vacuum, 7 steps): 75 s on 16 vCPUs (AMD EPYC).", "r²SCAN single point with band energies, 2 runs (16 atoms, bands at 1 k-point): 8 s (60 k-points) and 21 s (4×4×4 k-mesh) on 16 vCPUs.", "HSE06 single point with band energies (16 atoms, 60 k-points, bands at 1 k-point): 43 s on 32 vCPUs (Intel Xeon).", "HSE06 single point (16 atoms, 60 k-points): 2.8 min on 32 vCPUs (AMD EPYC).", "Together these used 38 vCPU-hours.", "These runs were for 10 cuts of its faces together."]}}